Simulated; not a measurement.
{"material": "P6/mmm YSi₂(10-10) on P2₁/m HfSe₃(001)", "family": "metals on semiconductors and insulators", "design": {"substrate": "HfSe3", "film": "YSi2 P6/mmm", "fit": 1}, "method": "One abrupt interface between two stoichiometric slabs in vacuum, at 0 K, with the film strained to the substrate. Indices are on the axes of each space group's standard setting. Each crystal was relaxed beforehand in r²SCAN+rVV10 in VASP. The learned potential PET-MAD ranked its faces and endings, and with D3 chose the arrangement, and but for magnetic metals and some other magnets set the film's thinning and inner displacements and each slab's far face, which DFT holds as they are. r²SCAN+rVV10 in our DFT code (PAW, 480 eV, dipole correction) relaxed up to 6 Å on each side of the interface, and the same atoms of each slab alone, for up to three pairs of endings. The values are those of the pair with the highest work of separation less the cost of its two cuts, which is the potential's less what the bare slabs gain in DFT. Band edges are those of the unstrained bulk crystals in HSE06, plus any spin–orbit shift from r²SCAN in VASP, lined up by the atoms' potentials in each slab's middle, and followed to the interface along any field there.", "check_against_measurements": {"summary": "The barriers were compared with published measurements on 249 pairs, whatever face was measured and with a pair's two barriers related by its measured gap, and were 0.45 eV off for electrons and 0.53 for holes (root mean square), with the largest misses on wide gaps. Their differences between two substrates under one metal beat predicting none, though for electrons only narrowly without the gaps of over 5 eV, but those between two metals on one substrate didn't: they were 0.44 eV off against 0.38, though 70% of those measured at 0.2 eV or more had the right sign. The works were compared with those of 62 pairs, mostly from liquid drops on ceramics or glass and then raised by 28% (the median by which the solid metals' calculated surface energies exceed their liquids' measured surface tensions), and were 0.76 J/m² too high on average, most of all on nitrides, SiC and diamond, and their differences were worse than predicting none (1.04 against 0.54 J/m²). The dipole is unchecked. Where two metals' barriers were calculated to differ by 0.65 eV or more, the measured difference was typically a third of that, so a ranking of metals is the calculation's, and may not hold in real contacts. The 25 electron barriers that were calculated at 0.6 eV or less, with 1.5 eV or more for holes, were 0.5 eV too low on average. About a fifth of the library was added after this comparison: most of its magnets, ordered alloys and semimetals, every crystal of over 24 atoms, and those with Pr, Nd or a noble gas. Eleven electron barriers with those metals, seven of them Cr's, were then 0.77 eV off, or 0.43 without Cr on BN, which was 2.2 eV too low. Three more were stopped unfinished.", "properties": {"electron barrier": {"bar": "missed, with an error in a change of substrate of 0.63 eV, against a bar of 0.40 and 1.31 for predicting no change", "least_change_taken_as_resolved": "0.65 eV"}, "hole barrier": {"bar": "missed, with an error in a change of substrate of 0.80 eV, against a bar of 0.40 and 1.71 for predicting no change", "least_change_taken_as_resolved": "0.8 eV"}}, "failed": {"a barrier's change between two metals on one substrate": "an error of 0.44 eV, against a bar of 0.40 and 0.38 for predicting no change", "work of separation": "an error in a change of 1.04 J/m², against a bar of 0.45 and 0.54 for predicting no change"}}, "known_limit": "Against measurements of liquid metals on crystals with a gap, this method's works of separation did worse than predicting no change. They are those of ideal, clean faces, and can be many times the measured ones, above all on diamond, SiC and nitrides.", "warnings": ["Nothing tests how far the two crystals would react in time, or whether this interface could be grown. Other faces, endings or oxygen contents can give very different values."], "caution": "Some of these results are doubtful; see the notes after them.", "substrate": {"formula": "HfSe3", "space_group": "P2_1/m", "lattice_lengths_A": [5.377, 3.723, 9.495], "face": "(001)", "cells_in_the_ending": 1, "outer_planes_before_relaxing": "Se₂, Hf at 1.6 Å, Se at 2.6 Å", "on_the_relaxed_bare_face": "each element's outermost atom lies at a depth of 0.0 Å for Se and 1.6 Å for Hf", "hse06_gap_eV": 0.83, "r2scan_rvv10_gap_without_spin_orbit_coupling_eV": 0.45, "spin_orbit_coupling_included": true, "bare_ionisation_energy_eV": 5.62, "bare_electron_affinity_eV": 4.8}, "film": {"formula": "YSi2", "space_group": "P6/mmm", "lattice_lengths_A": [4.067, 4.067, 3.975], "face": "(10-10)", "cells_in_the_ending": 1, "outer_planes_before_relaxing": "Si, Y at 1.2 Å, Si at 2.3 Å", "on_the_relaxed_bare_face": "each element's outermost atom lies at a depth of 0.0 Å for Si and 1.1 Å for Y", "note": "The lattice lengths are the unstrained crystal's, and the bare levels the strained film's.", "bare_work_function_eV": 4.64}, "fit": "6 cells of YSi₂(10-10) on 5 of HfSe₃(001), with [1-21-6] along [120], in 100.1 Å² and 192 atoms; the film is strained by +3.1% and +0.1% in the plane and −1.4% along its normal", "values": {"electron_barrier_eV": 0.44, "hole_barrier_eV": 0.38, "work_of_separation_J_per_m2": 0.45, "shortest_distance_across_A": 2.9, "interface_dipole_eV": -0.61}, "standard_errors": {}, "definitions": {"electron_barrier_eV": "The substrate's conduction edge less the Fermi level.", "hole_barrier_eV": "The Fermi level less the substrate's valence edge.", "work_of_separation_J_per_m2": "The energy to part the interface into two relaxed slabs, with the film still strained.", "shortest_distance_across_A": "The shortest distance between an atom of the substrate and one of the film.", "interface_dipole_eV": "How far joining raises the film's levels against the substrate's, from where a common vacuum level puts them."}, "search": ["the learned potential PET-MAD, with D3's dispersion, relaxed 32 placings, and has a work of separation of 0.49 J/m² for this one", "HfSe₃ ends, before relaxing and in one cell of its face, in Se₂, Hf at 1.6 Å, Se at 2.6 Å", "YSi₂ ends, before relaxing and in one cell of its face, in Si, Y at 1.2 Å, Si at 2.3 Å"], "other_endings": [], "bonding": "shortest distance across 2.90 Å (Y–Se, the film's atom first); contacts within 1.17 times their covalent radii and 0.7 Å of both atoms' shortest: Y–Se 2.0 per nm² at 2.90–2.91 Å", "structure": {"cell_A": [[-7.446, 5.377, 0.0], [-3.723, -10.753, 0.0], [0.0, 0.0, 53.76]], "symbols": "Se Se Hf Se Se Hf Se Se Se Se Hf Se Se Hf Se Se Se Se Hf Se Se Hf Se Se Se Se Hf Se Se Hf Se Se Se Se Hf Se Se Hf Se Se Se Se Hf Se Se Hf Se Se Se Se Hf Se Se Hf Se Se Se Se Hf Se Se Hf Se Se Se Se Hf Se Se Hf Se Se Se Se Hf Se Se Hf Se Se Se Se Hf Se Se Hf Se Se Se Se Hf Se Se Hf Se Se Se Se Hf Se Se Hf Se Se Se Se Hf Se Se Hf Se Se Se Se Hf Se Se Hf Se Se Si Y Si Si Y Si Si Y Si Si Y Si Si Y Si Si Y Si Si Y Si Si Y Si Si Y Si Si Y Si Si Y Si Si Y Si Si Y Si Si Y Si Si Y Si Si Y Si Si Y Si Si Y Si Si Y Si Si Y Si Si Y Si Si Y Si Si Y Si Si Y Si", "substrate_atoms": 120, "positions_from_the_learned_potential_A": [[-6.51, -0.21, 6.73], [-6.52, -3.23, 6.75], [-4.66, -4.42, 8.35], [-4.65, -1.73, 9.34], [-6.52, -4.42, 10.32], [-6.52, -1.73, 11.31], [-4.65, -2.92, 12.9], [-4.65, -0.56, 12.94], [-6.52, -4.36, 16.15], [-6.52, -2.0, 16.18], [-4.65, -3.19, 17.78], [-4.65, -0.5, 18.75], [-6.52, -3.19, 19.74], [-6.52, -0.5, 20.72], [-4.65, -1.69, 22.32], [-4.65, -4.71, 22.35], [-6.52, -3.13, 25.56], [-6.52, -0.77, 25.59], [-4.65, -1.96, 27.19], [-4.67, -4.65, 28.19], [-6.51, -1.96, 29.15], [-6.51, -4.65, 30.19], [-4.65, -0.54, 31.81], [-4.64, -3.37, 31.68], [-10.24, -5.59, 6.73], [-6.52, 2.14, 6.75], [-4.66, 0.96, 8.35], [-8.38, -7.1, 9.34], [-6.52, 0.96, 10.32], [-6.52, 3.65, 11.31], [-4.65, 2.45, 12.9], [-8.38, -5.94, 12.94], [-6.52, 1.01, 16.15], [-6.52, 3.38, 16.18], [-4.65, 2.18, 17.78], [-8.38, -5.88, 18.75], [-6.52, 2.18, 19.74], [-10.24, -5.88, 20.72], [-8.38, -7.07, 22.32], [-4.65, 0.67, 22.35], [-6.52, 2.24, 25.56], [-6.52, 4.61, 25.59], [-8.38, -7.34, 27.19], [-4.64, 0.73, 28.2], [-6.52, 3.41, 29.14], [-6.51, 0.73, 30.18], [-8.37, -6.06, 31.66], [-4.66, 2.09, 31.7], [-2.79, -0.21, 6.73], [-2.8, -3.23, 6.75], [-8.38, 0.96, 8.35], [-0.93, -1.73, 9.34], [-2.79, -4.42, 10.32], [-2.79, -1.73, 11.31], [-8.38, 2.45, 12.9], [-0.93, -0.56, 12.94], [-2.79, -4.36, 16.15], [-2.79, -2.0, 16.18], [-8.38, 2.18, 17.78], [-0.93, -0.5, 18.75], [-2.79, -3.19, 19.74], [-2.79, -0.5, 20.72], [-0.93, -1.69, 22.32], [-8.38, 0.67, 22.35], [-2.79, -3.13, 25.56], [-2.79, -0.77, 25.59], [-0.93, -1.96, 27.19], [-8.37, 0.73, 28.18], [-2.8, -1.96, 29.15], [-2.79, -4.65, 30.15], [-0.91, -0.65, 31.67], [-8.37, 1.99, 31.72], [-6.51, -5.59, 6.73], [-6.52, -8.61, 6.75], [-4.66, -9.79, 8.35], [-4.65, -7.1, 9.34], [-2.79, 0.96, 10.32], [-6.52, -7.11, 11.31], [-4.65, -8.3, 12.9], [-4.65, -5.94, 12.94], [-2.79, 1.01, 16.15], [-6.52, -7.38, 16.18], [-4.65, -8.57, 17.78], [-4.65, -5.88, 18.75], [-6.52, -8.57, 19.74], [-6.52, -5.88, 20.72], [-4.65, -7.07, 22.32], [-0.93, 0.67, 22.35], [-6.52, -8.51, 25.56], [-6.52, -6.14, 25.59], [-4.65, -7.34, 27.19], [-4.65, -10.02, 28.22], [-6.51, -7.34, 29.14], [-2.8, 0.73, 30.2], [-4.66, -5.94, 31.72], [-4.67, -8.61, 31.66], [-2.79, -5.59, 6.73], [-10.24, -3.23, 6.75], [-8.38, -4.42, 8.35], [-8.38, -1.73, 9.34], [-10.24, -4.42, 10.32], [-2.79, -7.11, 11.31], [-8.38, -2.92, 12.9], [-8.38, -0.56, 12.94], [-10.24, -4.36, 16.15], [-2.79, -7.38, 16.18], [-8.38, -3.19, 17.78], [-8.38, -0.5, 18.75], [-10.24, -3.19, 19.74], [-2.79, -5.88, 20.72], [-8.38, -1.69, 22.32], [-8.38, -4.71, 22.35], [-10.24, -3.13, 25.56], [-2.79, -6.14, 25.59], [-8.38, -1.96, 27.19], [-8.38, -4.64, 28.21], [-2.78, -7.34, 29.15], [-10.23, -4.63, 30.21], [-8.38, -0.55, 31.68], [-8.35, -3.33, 31.84], [-3.62, -2.78, 47.03], [-2.69, -0.09, 45.96], [-7.35, 4.4, 44.76], [-1.76, -1.88, 43.59], [-4.56, -9.95, 42.4], [-1.76, -1.88, 41.28], [-3.63, -2.77, 40.15], [-2.71, -0.08, 39.03], [-7.36, 4.46, 37.83], [-1.82, -1.75, 36.68], [-4.57, -9.98, 34.21], [-1.82, -2.01, 34.42], [-5.49, 0.8, 47.03], [-8.28, -7.26, 45.96], [-5.49, -8.15, 44.76], [-3.63, 1.7, 43.59], [-6.42, -6.36, 42.4], [-3.63, 1.7, 41.28], [-5.49, 0.81, 40.15], [-8.28, -7.25, 39.0], [-5.44, -8.2, 37.83], [-3.56, 1.69, 36.63], [-6.3, -6.35, 35.51], [-3.78, 1.9, 34.32], [-9.21, -0.99, 47.03], [-8.28, 1.7, 45.96], [-5.49, 0.82, 44.76], [-7.35, -0.09, 43.59], [-6.42, 2.6, 42.4], [-7.35, -0.09, 41.28], [-9.21, -0.98, 40.15], [-8.28, 1.71, 39.02], [-5.45, 0.81, 37.82], [-7.3, -0.18, 36.7], [-6.53, 2.57, 35.54], [-7.39, -0.09, 34.41], [-5.49, -8.16, 47.03], [-4.55, -5.46, 45.96], [-9.21, -0.98, 44.76], [-3.63, -7.26, 43.59], [-2.7, -4.57, 42.4], [-3.63, -7.26, 41.28], [-5.49, -8.15, 40.15], [-4.57, -5.46, 39.02], [-9.2, -1.03, 37.85], [-3.53, -7.42, 36.65], [-2.68, -4.6, 35.58], [-3.59, -7.17, 34.39], [-7.35, -4.57, 47.03], [-6.41, -1.88, 45.96], [-3.63, -2.77, 44.76], [-5.49, -3.68, 43.59], [-4.56, -0.98, 42.4], [-5.49, -3.67, 41.28], [-7.35, -4.57, 40.15], [-6.42, -1.88, 39.03], [-3.64, -2.76, 37.84], [-5.54, -3.6, 36.66], [-4.56, -0.91, 35.24], [-5.39, -3.72, 34.35], [-7.35, 4.39, 47.03], [-10.14, -3.67, 45.96], [-7.35, -4.56, 44.76], [-9.21, -5.47, 43.59], [-8.28, -2.78, 42.4], [-9.21, -5.46, 41.28], [-7.35, 4.4, 40.15], [-10.13, -3.68, 39.03], [-7.39, -4.55, 37.81], [-9.25, -5.43, 36.56], [-8.28, -2.94, 34.91], [-9.05, -5.78, 34.24]], "relaxed_positions_A": [[-6.51, -0.21, 6.73], [-6.52, -3.23, 6.75], [-4.66, -4.42, 8.35], [-4.65, -1.73, 9.34], [-6.52, -4.42, 10.32], [-6.52, -1.73, 11.31], [-4.65, -2.92, 12.9], [-4.65, -0.56, 12.94], [-6.52, -4.36, 16.15], [-6.52, -2.0, 16.18], [-4.65, -3.19, 17.78], [-4.65, -0.5, 18.75], [-6.52, -3.19, 19.74], [-6.52, -0.5, 20.72], [-4.65, -1.69, 22.32], [-4.65, -4.71, 22.35], [-6.52, -3.13, 25.56], [-6.52, -0.77, 25.59], [-4.65, -1.96, 27.19], [-4.64, -4.65, 28.18], [-6.51, -1.96, 29.15], [-6.48, -4.63, 30.16], [-4.66, -0.51, 31.84], [-4.64, -3.36, 31.7], [-10.24, -5.59, 6.73], [-6.52, 2.14, 6.75], [-4.66, 0.96, 8.35], [-8.38, -7.1, 9.34], [-6.52, 0.96, 10.32], [-6.52, 3.65, 11.31], [-4.65, 2.45, 12.9], [-8.38, -5.94, 12.94], [-6.52, 1.01, 16.15], [-6.52, 3.38, 16.18], [-4.65, 2.18, 17.78], [-8.38, -5.88, 18.75], [-6.52, 2.18, 19.74], [-10.24, -5.88, 20.72], [-8.38, -7.07, 22.32], [-4.65, 0.67, 22.35], [-6.52, 2.24, 25.56], [-6.52, 4.61, 25.59], [-8.38, -7.34, 27.19], [-4.65, 0.72, 28.2], [-6.51, 3.42, 29.14], [-6.55, 0.72, 30.16], [-8.36, -5.86, 31.69], [-4.67, 1.95, 31.69], [-2.79, -0.21, 6.73], [-2.8, -3.23, 6.75], [-8.38, 0.96, 8.35], [-0.93, -1.73, 9.34], [-2.79, -4.42, 10.32], [-2.79, -1.73, 11.31], [-8.38, 2.45, 12.9], [-0.93, -0.56, 12.94], [-2.79, -4.36, 16.15], [-2.79, -2.0, 16.18], [-8.38, 2.18, 17.78], [-0.93, -0.5, 18.75], [-2.79, -3.19, 19.74], [-2.79, -0.5, 20.72], [-0.93, -1.69, 22.32], [-8.38, 0.67, 22.35], [-2.79, -3.13, 25.56], [-2.79, -0.77, 25.59], [-0.93, -1.96, 27.19], [-8.39, 0.74, 28.18], [-2.8, -1.96, 29.15], [-2.79, -4.64, 30.18], [-0.9, -0.67, 31.66], [-8.36, 2.04, 31.72], [-6.51, -5.59, 6.73], [-6.52, -8.61, 6.75], [-4.66, -9.79, 8.35], [-4.65, -7.1, 9.34], [-2.79, 0.96, 10.32], [-6.52, -7.11, 11.31], [-4.65, -8.3, 12.9], [-4.65, -5.94, 12.94], [-2.79, 1.01, 16.15], [-6.52, -7.38, 16.18], [-4.65, -8.57, 17.78], [-4.65, -5.88, 18.75], [-6.52, -8.57, 19.74], [-6.52, -5.88, 20.72], [-4.65, -7.07, 22.32], [-0.93, 0.67, 22.35], [-6.52, -8.51, 25.56], [-6.52, -6.14, 25.59], [-4.65, -7.34, 27.19], [-4.65, -10.02, 28.19], [-6.52, -7.34, 29.14], [-2.79, 0.71, 30.17], [-4.67, -5.96, 31.72], [-4.67, -8.6, 31.66], [-2.79, -5.59, 6.73], [-10.24, -3.23, 6.75], [-8.38, -4.42, 8.35], [-8.38, -1.73, 9.34], [-10.24, -4.42, 10.32], [-2.79, -7.11, 11.31], [-8.38, -2.92, 12.9], [-8.38, -0.56, 12.94], [-10.24, -4.36, 16.15], [-2.79, -7.38, 16.18], [-8.38, -3.19, 17.78], [-8.38, -0.5, 18.75], [-10.24, -3.19, 19.74], [-2.79, -5.88, 20.72], [-8.38, -1.69, 22.32], [-8.38, -4.71, 22.35], [-10.24, -3.13, 25.56], [-2.79, -6.14, 25.59], [-8.38, -1.96, 27.19], [-8.38, -4.63, 28.2], [-2.78, -7.33, 29.15], [-10.23, -4.62, 30.17], [-8.38, -0.54, 31.7], [-8.36, -3.41, 31.83], [-3.64, -2.82, 47.22], [-2.71, -0.13, 46.15], [-7.37, 4.36, 44.95], [-1.78, -1.93, 43.78], [-4.58, -9.99, 42.59], [-1.78, -1.92, 41.47], [-3.65, -2.82, 40.34], [-2.72, -0.12, 39.25], [-7.4, 4.37, 38.05], [-1.84, -1.76, 36.84], [-4.59, -10.0, 34.2], [-1.81, -2.05, 34.6], [-5.5, 0.76, 47.22], [-8.29, -7.3, 46.15], [-5.51, -8.19, 44.95], [-3.64, 1.66, 43.78], [-6.44, -6.4, 42.59], [-3.64, 1.66, 41.47], [-5.51, 0.77, 40.34], [-8.3, -7.3, 39.26], [-5.49, -8.21, 38.05], [-3.57, 1.59, 36.86], [-6.41, -6.4, 35.72], [-3.73, 1.76, 34.59], [-9.23, -1.03, 47.22], [-8.29, 1.66, 46.15], [-5.51, 0.77, 44.95], [-7.37, -0.13, 43.78], [-6.44, 2.56, 42.59], [-7.37, -0.13, 41.47], [-9.23, -1.02, 40.34], [-8.3, 1.65, 39.25], [-5.49, 0.78, 38.03], [-7.37, -0.15, 36.88], [-6.47, 2.55, 35.74], [-7.41, -0.1, 34.6], [-5.5, -8.2, 47.22], [-4.57, -5.51, 46.15], [-9.23, -1.02, 44.95], [-3.64, -7.3, 43.78], [-2.72, -4.61, 42.59], [-3.64, -7.3, 41.47], [-5.51, -8.19, 40.34], [-4.57, -5.5, 39.25], [-9.26, -1.06, 38.03], [-3.6, -7.47, 36.84], [-2.72, -4.61, 35.78], [-3.63, -7.18, 34.59], [-7.37, -4.62, 47.22], [-6.43, -1.92, 46.15], [-3.64, -2.81, 44.95], [-5.51, -3.72, 43.78], [-4.58, -1.03, 42.59], [-5.51, -3.72, 41.47], [-7.37, -4.61, 40.34], [-6.44, -1.92, 39.22], [-3.63, -2.79, 38.03], [-5.51, -3.7, 36.87], [-4.62, -0.99, 35.47], [-5.48, -3.75, 34.58], [-7.37, 4.34, 47.22], [-10.16, -3.72, 46.15], [-7.37, -4.6, 44.95], [-9.23, -5.51, 43.78], [-8.3, -2.82, 42.59], [-9.23, -5.51, 41.47], [-7.37, 4.35, 40.34], [-10.16, -3.72, 39.25], [-7.38, -4.62, 38.03], [-9.3, -5.45, 36.87], [-8.27, -2.87, 35.49], [-9.16, -5.61, 34.6]], "largest_force_eV_per_A": 0.041}, "notes_on_the_results": {"warnings": ["The joined cell has rearranged, moving an atom of Y in YSi₂ by 1.5 Å, and another search could end elsewhere."]}, "run_times": ["structure search with the learned potential PET-MAD and D3 (192 atoms): 231 s on 16 vCPUs (AMD EPYC).", "r²SCAN+rVV10 potentials and edges of a bulk crystal in our DFT code (8 atoms): 6 s on 16 vCPUs (AMD EPYC).", "HSE06 band edges of a bulk crystal in our DFT code (8 atoms): 15 s on 16 vCPUs (AMD EPYC).", "r²SCAN+rVV10 relaxation of a slab in our DFT code, 3 runs (72 to 192 atoms): 63 to 3,352 s each on 16 vCPUs (AMD EPYC, Intel Xeon).", "r²SCAN+rVV10 single point of a slab in our DFT code (192 atoms): 548 s on 60 vCPUs (Intel Xeon).", "r²SCAN+rVV10 single point of a slab in our DFT code, 2 runs (72 to 120 atoms): 63 to 379 s each on 16 vCPUs (Intel Xeon)."]}